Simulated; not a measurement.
{"film": "amorphous Ga–Zn oxide (Ga:Zn = 1:1)", "defect": "one added Cl", "series": "Added Cl atoms in amorphous Ga–Zn oxide (Ga:Zn = 1:1), from site to site", "method": "Plane-wave PAW DFT in our DFT code, at the one k-point (¼, ¼, ¼) and at the film's own fixed lattice. r²SCAN found the structures, with the middle of a smooth cutoff at 330 eV in the searches and then at 540 eV. HSE06, DD-PBE0 and HISS are single points at those structures, at 510 eV. DD-PBE0 has 1/ε∞ = 0.306 of exact exchange, by the film's calculated ε∞, and HISS is a double range-separated hybrid. An even number of electrons was relaxed without spin, and then tested for a lower magnetic state in r²SCAN, but not in the hybrids. \"HSE06, relaxed\" is no single point, but has each structure converged again in HSE06. At each charge DFT relaxed starting structures about the site. Where a first round of those gave a form of the wanted sort, with an even number of electrons, a learned potential proposed more. The lowest form of that sort was taken, which needn't be the lowest in the cell. Where hops were searched, it then settled, step by step, into any lower minimum that it reaches with its charge kept, either over less than 0.2 eV or, if that minimum is no hop away, by a way no higher than its lowest hop. The film wasn't annealed about it. Only the ion Cl⁻ was searched, between the film's atoms or in the place of an O that it pushes out. The first starts lay within about 3.5 Å of the chosen O, and were followed wherever they relaxed to. A hop moves the defect by over 1.5 Å, or changes which anions are bonded to each other. It keeps its charge all the way, and in r²SCAN has a barrier back of at least 0.15 eV. Ways on which the charge leaves for a band weren't aimed at, and don't count. A move of under 2.5 Å counts only if the ion both loses a metal and gains one. Changing places with an O was hardly searched. A hop may only cross the void that it's in, and leaving that can take several times as much, so the lowest doesn't show how mobile it is. A hop's barrier is r²SCAN's highest saddle over the start, with no zero-point energy or correction for images. Where it has several, those within 0.1 eV of that one were tested too, and some lower ones, as where its prefactor is large. Its rate adds the waiting time over any of them that lengthens the wait by a quarter or more in some method. An untested one may still be the slowest. A rate is along that one way, and counts no time in any minimum but the start. A hop's end may fall further. A single hop may be undone, so these aren't the activation energies of diffusion. Climbing-image nudged elastic bands (NEBs) ran towards the likeliest neighbouring minima. A saddle was sought at each hump, and any that converged was relaxed down both sides, until saddles, or NEBs with no hump, joined the two ends, or a few rounds had run. The lowest hops found are given, with each sort of end in turn. Rates are from harmonic transition-state theory with quantum modes and no thermal expansion, times Skodje and Truhlar's tunnelling factor for a parabolic barrier. A prefactor is one saddle's rate divided by exp(−barrier/kT), so it includes the zero-point energy, which the barrier leaves out. Every method's rate has r²SCAN's prefactor, in which any other mode within 15 cm⁻¹ of zero counts as 15. The modes are the whole cell's, at the lower cutoff. Structures and charges are r²SCAN's. A way that was still unjoined after a few rounds of NEBs was dropped, unless those put it under every joined hop, in which case more were run. In, Ga and Zn count as bonded to O, F or N within 2.65, 2.35 and 2.5 Å, and to Cl within 0.35 more. Two anions are bonded within 2.1 Å, or 2.3 with Cl. A metal's count of O leaves out an added O₂. Its bond to O is broken or made if it passes that length by 0.15 Å on both sides.", "film's_making": "The film is modelled by 8 cubic, periodic and stoichiometric cells of 162 atoms, with no surface and no hydrogen of their own. A learned potential cooled each from a melt, at 10 K/ps from 1,900 to 700 K, at no pressure. r²SCAN relaxed the cells to zero pressure, though a cube keeps a shear stress of about 1 GPa, and aged them: it put a vacancy (neutral, and +2) or a proton at each O, or a hydride beside each metal atom, relaxed, undid that and relaxed again, and kept any form that was over 0.04 eV lower with no O–O or metal–metal bond. A wider search can still find lower ones. A sputtered or ALD film isn't made so, and its structure may differ.", "known_errors": "At 14 sites of seven such defects in two compositions, r²SCAN's search was repeated with about twice the starts and paths. Two, of F and Cl in an O's place, found lower starts and hadn't ended. Of the others' 14 lowest barriers, eight stayed within 0.05 eV, and six fell, by 3 to 23%, so a lower hop is often missed. Converged again in cells four times as large, in r²SCAN at the lower cutoff, 13 barriers moved by 0.06 eV (root mean square; 4% of their mean), and one of them by about 20%. Another, which moves 26 atoms, didn't converge there. At the same structures, 94 r²SCAN barriers, none of them O₂'s, differed in VASP by 0.05 eV (root mean square; 4% of their mean), and the oxide ion's by 9%. Against the RPA at the same structures, 131 barriers of F, Cl, N₂ and the oxide ion differed by 8% in r²SCAN, 4% in HSE06, 5% in DD-PBE0 and 14% in HISS (root mean squares, over their mean of 1.3 eV). These defects' prefactors weren't tested, and nor was the harmonic approximation.", "lab_check": "We know of no measured barrier or rate that is surely this defect's, so these values are unchecked.", "cell": {"atoms": "Ga36 Zn36 O90", "side_Å": 12.66, "film's_density_g/cm³": 5.17}, "site": "cell 6, site 89, an O that was chosen at random, apart from its cell's others", "charges": [{"charge": "−1", "start": {"it_is": "a chloride ion", "its_anions": [{"atom": "Cl", "its_metals_(and_how_many_O_each_has)": "Zn at 2.26 Å (4 O), Zn at 2.38 Å (4 O), Ga at 2.67 Å (4 O)", "Bader_charge_e": -0.66}]}, "search": "21 relaxations at neighbouring places, 25 NEBs and 33 saddles, some of which may be the same", "hops": [{"hop": "Cl moves to another place", "its_move_Å": 3.16, "its_metals": {"kept": "Zn", "lost": "GaZn", "gained": "GaZn2"}, "saddles_on_the_way": 2, "film's_change": {"furthest_move": "Cl by 3.16 Å", "move_over_0.5_Å": "1 Cl, 2 O and 1 Zn", "bonds_broken": "3 Zn–O", "bonds_made": "2 Zn–O"}, "saddle": {"its_unstable_mode_moves_most": "Cl", "its_anions": [{"atom": "Cl", "its_metals_(and_how_many_O_each_has)": "Zn at 2.36 Å (4 O), Ga at 2.36 Å (4 O), Zn at 2.43 Å (3 O)", "Bader_charge_e": -0.68}], "atoms_within_3.5_Å_of_the_moving_Cl_xyz": "Cl 0.00 0.00 0.00; Zn -0.59 1.21 -1.93; Ga 0.97 -2.14 0.28; Zn -1.28 1.74 1.12; O 1.90 -1.46 -1.22; O -0.36 -2.10 1.73; O -1.76 2.04 -0.69; Ga -0.22 -0.66 2.96; O 1.07 2.34 -1.77; O 0.34 2.73 1.49; O -1.38 0.72 2.74; Zn 1.59 2.89 0.05; Ga 1.02 -1.42 -2.87; O -0.01 0.07 -3.42", "imaginary_wavenumber_cm⁻¹": 83}, "end": {"it_is": "a chloride ion", "its_anions": [{"atom": "Cl", "its_metals_(and_how_many_O_each_has)": "Zn at 2.49 Å (3 O), Ga at 2.54 Å (4 O), Zn at 2.58 Å (3 O), Zn at 2.69 Å (4 O)", "Bader_charge_e": -0.67}]}, "end_over_the_start_eV": {"r²SCAN": 0.71, "HSE06": 0.72, "DD-PBE0": 0.71, "HISS": 0.73, "HSE06, relaxed": 0.71}, "barrier_eV": {"r²SCAN": 0.92, "HSE06": 0.98, "DD-PBE0": 0.99, "HISS": 1.04, "HSE06, relaxed": 0.97}, "barrier's_range_across_methods": {"eV": 0.12, "percent_of_their_mean": 12}, "zero-point_change_eV": -0.01, "rates": {"100 °C": {"prefactor_THz": 2.8, "log10_of_the_rate_per_second": {"r²SCAN": 0.0, "HSE06": -0.8, "DD-PBE0": -1.0, "HISS": -1.5, "HSE06, relaxed": -0.7}, "range_in_decades": 1.6}, "250 °C": {"prefactor_THz": 2.7, "log10_of_the_rate_per_second": {"r²SCAN": 3.6, "HSE06": 3.0, "DD-PBE0": 2.9, "HISS": 2.5, "HSE06, relaxed": 3.0}, "range_in_decades": 1.1}, "400 °C": {"prefactor_THz": 2.6, "log10_of_the_rate_per_second": {"r²SCAN": 5.5, "HSE06": 5.1, "DD-PBE0": 5.0, "HISS": 4.7, "HSE06, relaxed": 5.1}, "range_in_decades": 0.9}}}, {"hop": "Cl moves to another place", "its_move_Å": 2.56, "its_metals": {"kept": "GaZn", "lost": "Zn", "gained": "Zn"}, "saddles_on_the_way": 1, "film's_change": {"furthest_move": "Cl by 2.56 Å", "move_over_0.5_Å": "1 Cl, 5 O and 1 Zn", "bonds_broken": "2 Zn–O", "bonds_made": "2 Ga–O and 1 Zn–O"}, "saddle": {"its_unstable_mode_moves_most": "Cl", "its_anions": [{"atom": "Cl", "its_metals_(and_how_many_O_each_has)": "Zn at 2.20 Å (3 O), Ga at 2.31 Å (4 O), Zn at 2.67 Å (5 O)", "Bader_charge_e": -0.65}], "atoms_within_3.5_Å_of_the_moving_Cl_xyz": "Cl 0.00 0.00 0.00; Zn 0.64 -0.33 -2.08; Ga 0.99 -0.44 2.05; O -0.42 0.70 2.53; Zn -1.96 1.40 1.15; O -1.12 0.68 -2.38; O 2.09 -1.57 0.95; Ga -2.52 -0.34 -1.68; O -3.12 0.16 -0.01; O -1.45 2.86 -0.16; O -2.02 -2.13 -1.47; O 2.50 0.65 2.07; Ga -1.21 2.50 -1.96; Zn -1.66 -2.96 0.36; O -1.82 -2.07 2.15", "imaginary_wavenumber_cm⁻¹": 73}, "end": {"it_is": "a chloride ion", "its_anions": [{"atom": "Cl", "its_metals_(and_how_many_O_each_has)": "Zn at 2.30 Å (3 O), Ga at 2.34 Å (4 O), Zn at 2.64 Å (4 O)", "Bader_charge_e": -0.66}]}, "end_over_the_start_eV": {"r²SCAN": 1.41, "HSE06": 1.48, "DD-PBE0": 1.53, "HISS": 1.67, "HSE06, relaxed": 1.47}, "barrier_eV": {"r²SCAN": 1.63, "HSE06": 1.68, "DD-PBE0": 1.72, "HISS": 1.83, "HSE06, relaxed": 1.68}, "barrier's_range_across_methods": {"eV": 0.2, "percent_of_their_mean": 12}, "zero-point_change_eV": 0.0, "rates": {"100 °C": {"prefactor_THz": 2.0, "log10_of_the_rate_per_second": {"r²SCAN": -9.7, "HSE06": -10.5, "DD-PBE0": -11.0, "HISS": -12.4, "HSE06, relaxed": -10.4}, "range_in_decades": 2.7}, "250 °C": {"prefactor_THz": 2.0, "log10_of_the_rate_per_second": {"r²SCAN": -3.4, "HSE06": -3.9, "DD-PBE0": -4.3, "HISS": -5.3, "HSE06, relaxed": -3.9}, "range_in_decades": 1.9}, "400 °C": {"prefactor_THz": 2.0, "log10_of_the_rate_per_second": {"r²SCAN": 0.1, "HSE06": -0.3, "DD-PBE0": -0.6, "HISS": -1.4, "HSE06, relaxed": -0.3}, "range_in_decades": 1.5}}}], "barriers_of_the_other_hops_that_were_found,_in_r²SCAN_at_the_lower_cutoff_eV": [1.7, 2.52, 2.53, 2.56]}], "note_on_the_runs": "A run of rough relaxations has up to four, with the time of all and the steps of the longest.", "run_times": ["rough r²SCAN relaxations of a search, in our DFT code, 6 runs (163 atoms): 169 to 823 s each on 4 vCPUs (AMD EPYC, Intel Xeon).", "rough r²SCAN bands, with their saddles and descents, in our DFT code, 25 runs (163 atoms): 441 to 4,291 s each on 4 vCPUs (AMD EPYC, AMD EPYC 9755, Intel Xeon).", "r²SCAN saddle search and single point, in our DFT code, 2 runs (163 atoms): 248 to 267 s each on 8 vCPUs (AMD EPYC 9755).", "single points in HSE06, DD-PBE0, HISS, with the search for lower states, in our DFT code, 4 runs (163 atoms): 37 to 40 s each on one H100.", "HSE06 saddle search and single point, in our DFT code, 2 runs (163 atoms): 24 s each on one H100.", "r²SCAN relaxation and single point, in our DFT code, 2 runs (163 atoms): 151 to 160 s each on 8 vCPUs (AMD EPYC).", "HSE06 relaxation and single point, in our DFT code, 2 runs (163 atoms): 20 to 25 s each on one H100.", "the whole cell's rough r²SCAN force constants, by finite differences, in our DFT code, 3 runs (163 atoms): 156 to 172 s each on one H100."]}